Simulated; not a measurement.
{"material": "F-43m NbRuSb(100) on I4/mcm SrS₂(001)", "family": "junctions of semiconductors and insulators", "design": {"substrate": "SrS2", "film": "NbRuSb", "fit": 1}, "method": "One abrupt interface between two stoichiometric slabs in vacuum, at 0 K, with the film strained to the substrate. Indices are on the axes of each space group's standard setting. Each crystal was relaxed beforehand in r²SCAN+rVV10 in VASP. The learned potential PET-MAD ranked its faces and endings, and with D3 chose the arrangement, and but for magnetic metals and some other magnets set the film's thinning and inner displacements and each slab's far face, which DFT holds as they are. r²SCAN+rVV10 in our DFT code (PAW, 480 eV, dipole correction) relaxed up to 6 Å on each side of the interface, and the same atoms of each slab alone, for up to three pairs of endings. The values are those of the pair with the highest work of separation less the cost of its two cuts, which is the potential's less what the bare slabs gain in DFT. Band edges are those of the unstrained bulk crystals in HSE06, plus any spin–orbit shift from r²SCAN in VASP, lined up by the atoms' potentials in each slab's middle, and followed to the interface along any field there.", "check_against_measurements": {"summary": "The valence offsets were compared with published measurements on 103 pairs, whatever face was measured, and the conduction offsets on 40, many of them derived from measured gaps. They were 0.91 and 0.93 eV off (root mean square). Half of the valence offsets were within 0.38 eV, but 19 missed by over 1 eV, and the worst by 3.9 eV. Sorted afterwards, those with a face that is said to be made neutral by a partly filled plane, or with a warning of a field, did no better than predicting no change, and those with a gap of over 6 eV were about 1.2 eV off. The work and the dipole are unchecked. About a fifth of the library was added after this comparison: most of its magnets, ordered alloys and semimetals, every crystal of over 24 atoms, and those with Pr, Nd or a noble gas.", "properties": {"valence offset": {"bar": "missed, with a mean error in a change of 0.92 eV, against a bar of 0.35 and 1.76 for predicting no change", "least_change_taken_as_resolved": "0.95 eV"}, "conduction offset": {"bar": "missed, with a mean error in a change of 0.70 eV, against a bar of 0.35 and 1.42 for predicting no change", "least_change_taken_as_resolved": "0.95 eV"}}}, "known_limit": "Our DFT code often warns that a k-mesh, which is shifted off Γ, lacks the crystal's symmetry. For 107 bulk crystals with that warning, the HSE06 gaps were within 0.1 eV of VASP's. Its effect on the slabs is untested.", "warnings": ["Nothing tests how far the two crystals would react in time, or whether this interface could be grown. Other faces, endings or oxygen contents can give very different values."], "caution": "Some of these results are doubtful; see the notes after them.", "substrate": {"formula": "SrS2", "space_group": "I4/mcm", "lattice_lengths_A": [6.103, 6.103, 7.635], "face": "(001)", "cells_in_the_ending": 1, "outer_planes_before_relaxing": "S₂, Sr₂ at 1.9 Å (the cut goes through a plane of S₄, and leaves it partly filled, with S₂)", "on_the_relaxed_bare_face": "each element's outermost atom lies at a depth of 0.0 Å for S and 1.6 Å for Sr", "hse06_gap_eV": 2.38, "r2scan_rvv10_gap_without_spin_orbit_coupling_eV": 1.68, "spin_orbit_coupling_included": true, "bare_ionisation_energy_eV": 6.42, "bare_electron_affinity_eV": 4.05}, "film": {"formula": "NbRuSb", "space_group": "F-43m", "lattice_lengths_A": [6.15, 6.15, 6.15], "face": "(100)", "cells_in_the_ending": 2, "outer_planes_before_relaxing": "Ru, Nb₂Sb₂ at 1.5 Å", "on_the_relaxed_bare_face": "each element's outermost atom lies at a depth of 0.0 Å for Ru, 1.1 Å for Sb and 1.3 Å for Nb", "note": "The lattice lengths are the unstrained crystal's, and the bare levels the strained film's.", "hse06_gap_eV": 0.99, "r2scan_rvv10_gap_without_spin_orbit_coupling_eV": 0.56, "spin_orbit_coupling_included": true, "bare_ionisation_energy_eV": 4.54, "bare_electron_affinity_eV": 3.55}, "fit": "2 cells of NbRuSb(100) on 1 of SrS₂(001), with [001] along [010], in 37.2 Å² and 78 atoms; the film is strained by −0.8% and −0.8% in the plane and +0.8% along its normal", "values": {"valence_offset_eV": -0.16, "conduction_offset_eV": -1.54, "work_of_separation_J_per_m2": 3.01, "shortest_distance_across_A": 2.44, "interface_dipole_eV": -2.03, "alignment": "staggered (type II), with the lower conduction edge in NbRuSb and the higher valence edge in SrS₂"}, "standard_errors": {}, "definitions": {"valence_offset_eV": "The film's valence edge less the substrate's.", "conduction_offset_eV": "The film's conduction edge less the substrate's.", "work_of_separation_J_per_m2": "The energy to part the interface into two relaxed slabs, with the film still strained.", "shortest_distance_across_A": "The shortest distance between an atom of the substrate and one of the film.", "interface_dipole_eV": "How far joining raises the film's levels against the substrate's, from where a common vacuum level puts them."}, "search": ["the learned potential PET-MAD, with D3's dispersion, relaxed 32 placings, and has a work of separation of 2.70 J/m² for this one", "SrS₂ ends, before relaxing and in one cell of its face, in S₂, Sr₂ at 1.9 Å (the cut goes through a plane of S₄, and leaves it partly filled, with S₂)", "NbRuSb(100) is made neutral by a partly filled outer plane, and ends, before relaxing and in 2 cells of its face, in Ru, Nb₂Sb₂ at 1.5 Å"], "other_endings": [], "bonding": "shortest distance across 2.44 Å (Ru–S, the film's atom first); contacts within 1.17 times their covalent radii and 0.7 Å of both atoms' shortest: Ru–S 5.4 per nm² at 2.44–2.45 Å, Nb–S 5.4 per nm² at 2.44–2.45 Å, Sb–Sr 5.4 per nm² at 3.85 Å", "structure": {"cell_A": [[6.103, 0.0, 0.0], [0.0, 6.103, 0.0], [0.0, 0.0, 57.6]], "symbols": "S S Sr Sr S S S S Sr Sr S S S S Sr Sr S S S S Sr Sr S S S S Sr Sr S S Ru Nb Sb Nb Sb Ru Ru Nb Sb Nb Sb Ru Ru Nb Sb Nb Sb Ru Ru Nb Sb Nb Sb Ru Ru Nb Sb Nb Sb Ru Ru Nb Sb Nb Sb Ru Ru Nb Sb Nb Sb Ru Ru Nb Sb Nb Sb Ru", "substrate_atoms": 30, "positions_from_the_learned_potential_A": [[2.32, 0.74, 7.0], [3.79, 5.36, 7.0], [0.0, 6.1, 8.62], [3.06, 3.05, 8.63], [5.36, 3.8, 10.48], [0.74, 2.31, 10.47], [2.3, 5.36, 10.58], [3.8, 0.74, 10.58], [3.05, 3.05, 12.45], [0.0, 0.0, 12.45], [2.31, 0.74, 14.36], [3.79, 5.36, 14.36], [5.36, 2.31, 14.36], [0.74, 3.79, 14.36], [0.0, 0.0, 16.26], [3.05, 3.05, 16.26], [5.36, 3.79, 18.17], [0.74, 2.31, 18.17], [2.31, 5.36, 18.17], [3.79, 0.74, 18.17], [3.05, 3.05, 20.08], [0.0, 0.0, 20.08], [2.31, 0.75, 21.98], [3.8, 5.35, 21.98], [5.37, 2.31, 21.96], [0.76, 3.81, 21.98], [6.07, 0.04, 23.98], [3.1, 3.01, 23.98], [3.12, 0.07, 25.27], [0.04, 3.09, 25.24], [4.63, 1.57, 50.6], [3.21, 2.99, 49.26], [0.23, 3.27, 49.55], [6.05, 0.15, 49.27], [2.92, 5.97, 49.56], [4.63, 4.62, 47.83], [1.58, 1.57, 47.83], [3.1, 0.04, 46.32], [0.05, 0.05, 46.27], [0.06, 3.11, 46.32], [3.11, 3.09, 46.27], [4.63, 1.57, 44.76], [1.58, 4.62, 44.76], [3.1, 3.1, 43.21], [0.05, 3.09, 43.21], [0.05, 0.04, 43.21], [3.1, 0.04, 43.21], [4.63, 4.62, 41.66], [1.58, 1.57, 41.66], [3.1, 0.04, 40.11], [0.05, 0.04, 40.11], [0.05, 3.1, 40.11], [3.1, 3.09, 40.11], [4.63, 1.57, 38.56], [1.58, 4.62, 38.56], [3.1, 3.1, 37.01], [0.05, 3.09, 37.01], [0.05, 0.04, 37.01], [3.1, 0.04, 37.01], [4.63, 4.62, 35.46], [1.58, 1.57, 35.46], [3.1, 0.04, 33.9], [0.05, 0.04, 33.9], [0.05, 3.1, 33.9], [3.1, 3.09, 33.9], [4.63, 1.57, 32.35], [1.58, 4.62, 32.35], [3.1, 3.1, 30.81], [0.05, 3.09, 30.81], [0.05, 0.05, 30.81], [3.1, 0.05, 30.81], [4.63, 4.63, 29.28], [1.58, 1.57, 29.28], [3.12, 0.06, 27.72], [0.0, 0.1, 27.72], [0.03, 3.08, 27.71], [3.16, 3.05, 27.71], [1.57, 4.62, 26.4]], "relaxed_positions_A": [[2.32, 0.74, 7.0], [3.79, 5.36, 7.0], [0.0, 6.1, 8.62], [3.06, 3.05, 8.63], [5.36, 3.8, 10.48], [0.74, 2.31, 10.47], [2.3, 5.36, 10.58], [3.8, 0.74, 10.58], [3.05, 3.05, 12.45], [0.0, 0.0, 12.45], [2.31, 0.74, 14.36], [3.79, 5.36, 14.36], [5.36, 2.31, 14.36], [0.74, 3.79, 14.36], [0.0, 0.0, 16.26], [3.05, 3.05, 16.26], [5.36, 3.79, 18.17], [0.74, 2.31, 18.17], [2.31, 5.36, 18.17], [3.79, 0.74, 18.17], [3.05, 3.05, 20.08], [0.0, 0.0, 20.08], [2.3, 0.75, 21.97], [3.8, 5.35, 21.97], [5.36, 2.31, 21.95], [0.75, 3.81, 21.97], [6.07, 0.05, 23.97], [3.1, 3.01, 23.97], [3.09, 0.04, 25.28], [0.07, 3.12, 25.27], [4.63, 1.58, 50.67], [3.21, 3.0, 49.34], [0.23, 3.28, 49.63], [6.05, 0.16, 49.34], [2.93, 5.98, 49.63], [4.63, 4.63, 47.9], [1.58, 1.58, 47.9], [3.1, 0.05, 46.39], [0.05, 0.06, 46.34], [0.06, 3.12, 46.39], [3.11, 3.1, 46.34], [4.63, 1.58, 44.83], [1.58, 4.63, 44.83], [3.11, 3.1, 43.28], [0.05, 3.1, 43.28], [0.05, 0.05, 43.28], [3.1, 0.05, 43.28], [4.63, 4.63, 41.73], [1.58, 1.58, 41.73], [3.11, 0.05, 40.18], [0.05, 0.05, 40.18], [0.05, 3.1, 40.18], [3.1, 3.1, 40.18], [4.63, 1.58, 38.63], [1.58, 4.63, 38.63], [3.11, 3.1, 37.08], [0.05, 3.1, 37.08], [0.05, 0.05, 37.08], [3.1, 0.05, 37.08], [4.63, 4.63, 35.53], [1.58, 1.58, 35.53], [3.11, 0.05, 33.98], [0.05, 0.05, 33.98], [0.05, 3.1, 33.98], [3.1, 3.1, 33.98], [4.63, 1.58, 32.43], [1.58, 4.63, 32.43], [3.11, 3.1, 30.88], [0.05, 3.1, 30.88], [0.05, 0.05, 30.88], [3.11, 0.05, 30.88], [4.63, 4.63, 29.33], [1.58, 1.58, 29.33], [3.15, 0.09, 27.72], [0.02, 0.09, 27.83], [0.02, 3.07, 27.72], [3.15, 3.06, 27.83], [1.58, 4.63, 26.47]], "largest_force_eV_per_A": 0.039}, "notes_on_the_results": {"warnings": ["The slab of SrS₂ carries a field, by which its levels are put 0.21 eV higher at the interface than in its middle. The values are less sure for that.", "SrS₂'s bare levels, and so the dipole, are those of its partly filled plane, and may be far from a real surface's. So may the line-up, where the crystals hardly bond.", "The slab of NbRuSb carries a field, by which its levels are put 0.15 eV higher at the interface than in its middle. The values are less sure for that.", "Alone, the slab of NbRuSb has states deep in its gap, as a face that isn't fully reconstructed does. Its bare levels, the dipole and the work may therefore be far from a real surface's, and so may the line-up where the crystals hardly bond.", "The joined cell has next to no gap in r²SCAN, so the offsets depend on how the states there are filled.", "The joined cell has rearranged, moving an atom of S in SrS₂ by 3.4 Å, and another search could end elsewhere.", "The crystals have begun to react or mix, and the values include that. These atoms have lost at least half of their shortest bonds to their own crystal, and are bonded to the other: 1 S of SrS₂ (from S to Ru) and 1 S of SrS₂ (from S to Nb)."]}, "run_times": ["structure search with the learned potential PET-MAD and D3 (78 atoms): 131 s on 16 vCPUs (Intel Xeon).", "r²SCAN+rVV10 potentials and edges of a bulk crystal in our DFT code, 2 runs (3 to 6 atoms): 5 to 7 s each on 16 vCPUs (AMD EPYC, Intel Xeon).", "HSE06 band edges of a bulk crystal in our DFT code, 2 runs (3 to 6 atoms): 9 to 10 s each on 16 vCPUs (AMD EPYC).", "r²SCAN+rVV10 relaxation of a slab in our DFT code, 3 runs (30 to 78 atoms): 46 to 557 s each on 16 vCPUs (AMD EPYC, Intel Xeon).", "r²SCAN+rVV10 single point of a slab in our DFT code, 3 runs (30 to 78 atoms): 22 to 114 s each on 16 vCPUs (AMD EPYC, Intel Xeon)."]}